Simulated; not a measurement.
{"series": "Rh clusters on monolayer h-BN", "what_changes": "the number of atoms", "about": "These values are gathered from the members' own records, and the series may have further members that aren't given here. A pair of members is compared in the methods that have both. The methods disagree on it if two put it in opposite orders, each by more than any stated margin, and it's otherwise too close to tell if one is within that margin. Signs are counted likewise. A percentage is null where the mean size is within the margin. Agreement between methods doesn't show that they're right.", "quantities": [{"quantity": "heaped less flat, for the whole cluster (positive if flat is lower), in eV", "methods_and_checks": ["Slab DFT in our DFT code, on the lowest flat and heaped clusters that a search with learned potentials and DFT found. Each semilocal method relaxed those, and any hybrid's or VASP's values are single points. A positive binding is a gain. One that breaks or much stretches a bond of the slab counts as reacted, and is used only where no other was found, or where most clusters react. A cluster is heaped if an atom sits on top of others, or stands over 1.2 Å above one and clearly further from the slab, so an upright one counts. Any other is called flat, and can be tilted, puckered or even three-dimensional. Either may be a saddle. This method missed our own marks against measurements. In r²SCAN+rVV10, dimers' binding on metals had a median error of 47% (0.09 eV; always guessing the measured median gives 34%), too strong in 6 of 14, with the right sign in 10 of 11 changes over 0.1 eV. Lone atoms' binding, nearly all on metals, had a median error of 26% (0.53 eV; always guessing the measured median gives 15%), too strong in 21 of 26, with the right sign in 48 of 62 changes over 0.1 eV. Whether the flat cluster of six is the lower gave the observed wetting in 50 of 59 pairs, and wrongly said 'wets' in 9 and 'does not wet' in 0, while guessing that metals alone are wetted gets 50. No nitride, silica or passivated face was among these. The search can miss a form's lowest cluster, and the slab, its mesh or a sheet's cell can be too small. A search of twice the effort from another seed, on 25 random pairs whose surface mostly stays intact, ended over 0.1 eV lower for 8 of 129 structures and as much higher for 1 (by at most 1.2 eV, or 11% of that one's binding against free atoms). It found 6 forms that the first hadn't, and missed 3. With a denser mesh (and a metal one layer thicker) or a wider sheet, the binding per atom of 12 clusters of four against free atoms moved by at most 0.09 eV (2%). Heaped less flat moved by at most 0.11 eV (10% of its mean size), but for one case whose new search missed the lowest heap, by 2.0 eV."], "members": [{"member": "2 atoms", "r²SCAN+rVV10": 0.29, "PBEsol": 0.68, "rev-vdW-DF2": 0.46, "HSE06+D3(BJ)": 0.25}, {"member": "3 atoms", "r²SCAN+rVV10": -0.11, "PBEsol": -0.25, "rev-vdW-DF2": -0.33}, {"member": "4 atoms", "r²SCAN+rVV10": -0.79, "PBEsol": -1.38, "rev-vdW-DF2": -1.32, "HSE06+D3(BJ)": -0.46}, {"member": "5 atoms", "r²SCAN+rVV10": -1.79, "PBEsol": -2.13, "rev-vdW-DF2": -2.19}, {"member": "6 atoms", "note": "Its own record lists doubts.", "r²SCAN+rVV10": -2.59, "PBEsol": -2.47, "rev-vdW-DF2": -2.37, "HSE06+D3(BJ)": -2.34}], "agreement": {"margin": 0.05, "all methods": {"on_each_member's_sign": {"agree": 5, "disagree": 0}, "on_each_pair's_order": {"agree": 10, "disagree": 0}}, "PBEsol against r²SCAN+rVV10": {"on_each_member's_sign": {"agree": 5, "disagree": 0}, "on_each_pair's_order": {"agree": 10, "disagree": 0}, "mean_difference": -0.112, "mean_absolute_difference_as_percent_of_the_mean_size": 28.4, "mean_absolute_difference_in_changes_between_members_as_percent_of_their_mean_size": 32.5}, "rev-vdW-DF2 against r²SCAN+rVV10": {"on_each_member's_sign": {"agree": 5, "disagree": 0}, "on_each_pair's_order": {"agree": 10, "disagree": 0}, "mean_difference": -0.152, "mean_absolute_difference_as_percent_of_the_mean_size": 27.6, "mean_absolute_difference_in_changes_between_members_as_percent_of_their_mean_size": 27.8}, "HSE06+D3(BJ) against r²SCAN+rVV10": {"on_each_member's_sign": {"agree": 3, "disagree": 0}, "on_each_pair's_order": {"agree": 3, "disagree": 0}, "mean_difference": 0.18, "mean_absolute_difference_as_percent_of_the_mean_size": 16.9, "mean_absolute_difference_in_changes_between_members_as_percent_of_their_mean_size": 12.8}}}, {"quantity": "binding of the last atom, against a lone adatom, in eV", "methods_and_checks": ["Slab DFT in our DFT code, on the lowest flat and heaped clusters that a search with learned potentials and DFT found. Each semilocal method relaxed those, and any hybrid's or VASP's values are single points. A positive binding is a gain. One that breaks or much stretches a bond of the slab counts as reacted, and is used only where no other was found, or where most clusters react. A cluster is heaped if an atom sits on top of others, or stands over 1.2 Å above one and clearly further from the slab, so an upright one counts. Any other is called flat, and can be tilted, puckered or even three-dimensional. Either may be a saddle. This method missed our own marks against measurements. In r²SCAN+rVV10, dimers' binding on metals had a median error of 47% (0.09 eV; always guessing the measured median gives 34%), too strong in 6 of 14, with the right sign in 10 of 11 changes over 0.1 eV. Lone atoms' binding, nearly all on metals, had a median error of 26% (0.53 eV; always guessing the measured median gives 15%), too strong in 21 of 26, with the right sign in 48 of 62 changes over 0.1 eV. Whether the flat cluster of six is the lower gave the observed wetting in 50 of 59 pairs, and wrongly said 'wets' in 9 and 'does not wet' in 0, while guessing that metals alone are wetted gets 50. No nitride, silica or passivated face was among these. The search can miss a form's lowest cluster, and the slab, its mesh or a sheet's cell can be too small. A search of twice the effort from another seed, on 25 random pairs whose surface mostly stays intact, ended over 0.1 eV lower for 8 of 129 structures and as much higher for 1 (by at most 1.2 eV, or 11% of that one's binding against free atoms). It found 6 forms that the first hadn't, and missed 3. With a denser mesh (and a metal one layer thicker) or a wider sheet, the binding per atom of 12 clusters of four against free atoms moved by at most 0.09 eV (2%). Heaped less flat moved by at most 0.11 eV (10% of its mean size), but for one case whose new search missed the lowest heap, by 2.0 eV."], "members": [{"member": "2 atoms", "r²SCAN+rVV10": 1.73, "PBEsol": 1.91, "rev-vdW-DF2": 1.84, "HSE06+D3(BJ)": 1.22}, {"member": "3 atoms", "r²SCAN+rVV10": 2.44, "PBEsol": 2.31, "rev-vdW-DF2": 2.33}, {"member": "4 atoms", "r²SCAN+rVV10": 3.04, "PBEsol": 3.61, "rev-vdW-DF2": 3.3}, {"member": "5 atoms", "r²SCAN+rVV10": 3.06, "PBEsol": 3.02, "rev-vdW-DF2": 2.99}, {"member": "6 atoms", "note": "Its own record lists doubts.", "r²SCAN+rVV10": 3.02, "PBEsol": 3.26, "rev-vdW-DF2": 3.14}], "agreement": {"margin": 0.05, "all methods": {"on_each_member's_sign": {"agree": 5, "disagree": 0}, "on_each_pair's_order": {"agree": 7, "disagree": 0, "too_close_to_tell": 3}}, "PBEsol against r²SCAN+rVV10": {"on_each_member's_sign": {"agree": 5, "disagree": 0}, "on_each_pair's_order": {"agree": 7, "disagree": 0, "too_close_to_tell": 3}, "mean_difference": 0.164, "mean_absolute_difference_as_percent_of_the_mean_size": 8.7, "mean_absolute_difference_in_changes_between_members_as_percent_of_their_mean_size": 51.5}, "rev-vdW-DF2 against r²SCAN+rVV10": {"on_each_member's_sign": {"agree": 5, "disagree": 0}, "on_each_pair's_order": {"agree": 7, "disagree": 0, "too_close_to_tell": 3}, "mean_difference": 0.062, "mean_absolute_difference_as_percent_of_the_mean_size": 5.0, "mean_absolute_difference_in_changes_between_members_as_percent_of_their_mean_size": 28.5}}}, {"quantity": "energy per atom over the bulk metal, in eV", "methods_and_checks": ["Slab DFT in our DFT code, on the lowest flat and heaped clusters that a search with learned potentials and DFT found. Each semilocal method relaxed those, and any hybrid's or VASP's values are single points. A positive binding is a gain. One that breaks or much stretches a bond of the slab counts as reacted, and is used only where no other was found, or where most clusters react. A cluster is heaped if an atom sits on top of others, or stands over 1.2 Å above one and clearly further from the slab, so an upright one counts. Any other is called flat, and can be tilted, puckered or even three-dimensional. Either may be a saddle. This method missed our own marks against measurements. In r²SCAN+rVV10, dimers' binding on metals had a median error of 47% (0.09 eV; always guessing the measured median gives 34%), too strong in 6 of 14, with the right sign in 10 of 11 changes over 0.1 eV. Lone atoms' binding, nearly all on metals, had a median error of 26% (0.53 eV; always guessing the measured median gives 15%), too strong in 21 of 26, with the right sign in 48 of 62 changes over 0.1 eV. Whether the flat cluster of six is the lower gave the observed wetting in 50 of 59 pairs, and wrongly said 'wets' in 9 and 'does not wet' in 0, while guessing that metals alone are wetted gets 50. No nitride, silica or passivated face was among these. The search can miss a form's lowest cluster, and the slab, its mesh or a sheet's cell can be too small. A search of twice the effort from another seed, on 25 random pairs whose surface mostly stays intact, ended over 0.1 eV lower for 8 of 129 structures and as much higher for 1 (by at most 1.2 eV, or 11% of that one's binding against free atoms). It found 6 forms that the first hadn't, and missed 3. With a denser mesh (and a metal one layer thicker) or a wider sheet, the binding per atom of 12 clusters of four against free atoms moved by at most 0.09 eV (2%). Heaped less flat moved by at most 0.11 eV (10% of its mean size), but for one case whose new search missed the lowest heap, by 2.0 eV."], "members": [{"member": "2 atoms", "r²SCAN+rVV10": 3.92, "PBEsol": 4.03, "rev-vdW-DF2": 3.83}, {"member": "3 atoms", "r²SCAN+rVV10": 3.4, "PBEsol": 3.57, "rev-vdW-DF2": 3.36}, {"member": "4 atoms", "r²SCAN+rVV10": 2.98, "PBEsol": 3.02, "rev-vdW-DF2": 2.89}, {"member": "5 atoms", "r²SCAN+rVV10": 2.73, "PBEsol": 2.81, "rev-vdW-DF2": 2.66}, {"member": "6 atoms", "note": "Its own record lists doubts.", "r²SCAN+rVV10": 2.57, "PBEsol": 2.63, "rev-vdW-DF2": 2.49}], "agreement": {"margin": 0.04, "all methods": {"on_each_member's_sign": {"agree": 5, "disagree": 0}, "on_each_pair's_order": {"agree": 10, "disagree": 0}}, "PBEsol against r²SCAN+rVV10": {"on_each_member's_sign": {"agree": 5, "disagree": 0}, "on_each_pair's_order": {"agree": 10, "disagree": 0}, "mean_difference": 0.092, "mean_absolute_difference_as_percent_of_the_mean_size": 2.9, "mean_absolute_difference_in_changes_between_members_as_percent_of_their_mean_size": 9.2}, "rev-vdW-DF2 against r²SCAN+rVV10": {"on_each_member's_sign": {"agree": 5, "disagree": 0}, "on_each_pair's_order": {"agree": 10, "disagree": 0}, "mean_difference": -0.074, "mean_absolute_difference_as_percent_of_the_mean_size": 2.4, "mean_absolute_difference_in_changes_between_members_as_percent_of_their_mean_size": 3.6}}}]}